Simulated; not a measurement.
{"reaction": "HfCp2Cl2 + SiH(OSiH3)3 → Hf(Si(OSiH3)3)CpCl2 + CpH", "site": "SiH(OSiH3)3 stands for a hydride. The surface is silica.", "what": "Exchange. It breaks Hf–C and H–Si, and makes Hf–Si and H–C.", "abbreviations": {"CpH": "cyclopentadiene, C5H6", "Cp": "cyclopentadienyl, C5H5"}, "about": "In area-selective deposition, unwanted growth often starts at a few sites or flaws of the surface that should stay bare. This is one first reaction at such a site, of a precursor, a fragment of one, an inhibitor, a co-reactant or a by-product. The second reactant is a small molecule that stands for one site of a surface, and its other groups only cap the bonds that would go on into the solid. It's free in the gas, so it lacks the solid's stiffness, crowding and neighbouring sites, and a cap that bends round and binds can set a value or a trend. Each molecule is taken as a monomer, though some dimerise, as many of Al's do. The entropies and rates are those of two free molecules, so they don't give a chance of sticking to a surface. The reaction was listed by rule, so the same pair may react faster in another way, and its molecules may never have been made. A complex may be held by a cap, and needn't be the lowest. Formulas show which atoms were joined at the start, and no multiple bonds.", "method": {"program": "PySCF 2.15.1, in Gaussian basis sets with density fitting. Elements beyond Kr have scalar-relativistic core potentials, and lighter ones no relativity.", "search": "The learned potential OrbMol-v2 searched each molecule's shapes, conformers and spins. It sought the path from random guesses with the bonds half made, and by drawing the free molecules together, and followed each saddle down on both sides. Isomers of one complex are taken to interconvert freely.", "structures": "The lowest few forms of each molecule and the lowest path's saddles were relaxed in ωB97X-D3(BJ), in def2-TZVP with def2-SVP on C and H. So were that path's intermediates, and the reactants' complex and the deepest one where the potential binds them by over 34 kJ/mol, in one whole spin. That functional also gave the harmonic vibrations (by finite differences), the dipoles, the Mayer bond orders and the Hirshfeld charges, whose free atoms are spherical, spin-restricted Hartree–Fock ones.", "energies": "Single points on those structures in def2-TZVPD, with no counterpoise correction. ωB97M-V is the main method, and each molecule has the spin that is lowest in it. Open shells are unrestricted, and so is a singlet saddle, pair's complex or molecule with a partly filled d shell, where ωB97X-D3(BJ) finds that lower. Those states were tested for stability only in that functional, from which the others start. The d⁰ molecules of Cr, Ru and Os were tested too, unless a doubt says otherwise, but are taken as open shells only where all four functionals prefer that by 8 kJ/mol or more, since exact exchange favours it. Other singlet molecules are restricted and untested. r²SCAN has no exact exchange, and usually puts barriers too low. Spin–orbit coupling is left out, but for the levels of free O, OH and halogen atoms, which are from separate first-order PBE0 runs in our DFT code.", "thermal_terms": "Ideal gases at 1 bar, of rigid rotors with unscaled harmonic vibrations, each in one conformer. The entropy of modes under about 100 cm⁻¹ is damped by Grimme's formula. All the methods share these terms.", "rates": "Transition-state theory from the free reactants over each saddle, with Eckart's tunnelling. That is in series with their meeting, as hard spheres 5 Å across, and with the products' parting, by detailed balance with such a meeting (or for a single product, with its falling apart at kT/h). They're forward rates, in the limit of high pressure, with any complex in a steady state. An error of 10 kJ/mol changes one eightfold at 300 °C. The shared entropies' error can be tenfold too, and isn't in the spread."}, "known_errors": ["Against measurements on small molecules, ωB97M-V missed three of our five marks. Its reaction enthalpies are off by 7 kJ/mol on average (8%) in 27 cases with no transition metal, which passed, and by 20 (24%) in 14 with one, which missed. Its 16 rates of abstraction are off threefold on average, which passed. Its 12 other rates are off twentyfold, and their changes between like cases by 106%, which missed. The worst are its only two of transition metals: Ti(NMe2)4 with NH3 is ten million times too slow, for no known reason, and Fe(CO)4 with H2, which changes spin, 20,000 times too fast. Its 20 activation energies are off by 7 kJ/mol (42%), which missed. In that order CCSD(T), which lacks that Ti case, is off by 6%, 16%, elevenfold, eightfold and 21%. Four more cases have no calculated rate. Nearly all the rates are of silanes and germanes, and none is of Mo, W, Ru, Rh or Ir, nor of an exchange between centres, a silylation, an addition to an oxo or a transfer of O.", "In 47 random cases with a rate, most of them small, a separate search from other random starts gave one over ten times higher in 1 (2%), by 300,000 times, and over ten times lower in 2.", "DFT refines only the potential's lowest saddle for a stage, unless that fails. ", "No site's model was checked against a measurement on a surface. So a small difference between two sites may be chance."], "molecules": {"HfCp2Cl2": {"spin": "singlet", "reacting_bonds": ["Hf–C 2.48 Å, order 0.39; summed over that group's 5 donor atoms, 1.80"], "charges_e": ["Hf +0.51"], "dipole_D": 4.73, "symmetry_number": 2}, "SiH(OSiH3)3": {"spin": "singlet", "reacting_bonds": ["H–Si 1.47 Å, order 0.97"], "dipole_D": 0.9, "symmetry_number": 3}, "Hf(Si(OSiH3)3)CpCl2": {"spin": "singlet", "reacting_bonds": ["Hf–Si 2.68 Å, order 0.92"], "charges_e": ["Hf +0.49"], "dipole_D": 3.6, "symmetry_number": 1}, "CpH": {"spin": "singlet", "reacting_bonds": ["H–C 1.11 Å, order 0.92"], "dipole_D": 0.49, "symmetry_number": 2}}, "reaction_enthalpy_at_298_K_kJ_mol": {"ωB97M-V": 180.6, "PW6B95-D3(BJ)": 181.3, "PBE0-D3(BJ)": 166.5, "r²SCAN-D4": 174.7, "range": "14.8 kJ/mol, 8% of their mean size", "signs": "agree"}, "of_which_zero_point_kJ_mol": -2.7, "reaction_entropy_at_298_K_J_mol_K": 17.9, "ωB97M-V_reaction_free_energy_at_1_bar_kJ_mol": {"100 °C": 174.9, "200 °C": 174.6, "300 °C": 174.5, "400 °C": 174.6}, "paths": [{"whole_spin": "singlet", "tries": 200, "path": "The lowest found. A lower one may exist.", "stages": [{"imaginary_mode_cm-1": "211i", "enthalpy_over_the_free_reactants_at_298_K_kJ_mol": {"ωB97M-V": 236.1, "PW6B95-D3(BJ)": 216.4, "PBE0-D3(BJ)": 214.0, "r²SCAN-D4": 222.2, "range": "22.1 kJ/mol, 10% of their mean size", "signs": "agree"}, "of_which_zero_point_kJ_mol": 3.6, "entropy_at_298_K_J_mol_K": -215.9, "parting": ["Hf–C 2.58 Å, order 0.20; summed over that group's 5 donor atoms, 1.13", "H–Si 2.09 Å, order 0.12"], "forming": ["Hf–Si 2.74 Å, order 0.78", "H–C 1.18 Å, order 0.67"], "other_bonds_between_the_two": ["Hf–H 2.13 Å, order 0.12", "Cl–Si 2.84 Å, order 0.17"], "charge_on_the_first_reactants_atoms_e": 0.3, "structure_Å": "Hf 0.00 0.00 0.00; C 2.29 0.42 -1.36; H 2.80 1.37 -1.20; C 1.30 0.17 -2.42; H 0.97 0.92 -3.13; C 0.85 -1.11 -2.31; H 0.08 -1.58 -2.91; C 1.51 -1.75 -1.13; H 1.87 -2.78 -1.24; C 2.45 -0.72 -0.63; H 3.14 -0.87 0.20; C 1.33 0.73 1.96; H 2.31 1.17 1.79; C 0.11 1.43 2.03; H -0.01 2.51 1.89; C -0.93 0.50 2.23; H -1.99 0.73 2.30; C -0.35 -0.80 2.33; H -0.87 -1.71 2.59; C 1.05 -0.66 2.14; H 1.77 -1.47 2.17; Cl -0.10 2.34 -0.90; Cl -2.33 0.08 -0.87; Si -0.98 -4.87 1.77; H -1.39 -4.38 3.12; H 0.15 -5.81 1.93; H -2.13 -5.58 1.14; O -0.46 -3.61 0.85; Si -1.35 -2.39 0.13; H 0.64 -2.00 -0.37; O -2.74 -2.41 1.01; Si -4.17 -1.66 1.27; H -4.92 -2.52 2.22; H -3.97 -0.34 1.90; H -4.96 -1.52 0.03; O -1.66 -3.00 -1.37; Si -2.71 -2.79 -2.61; H -4.05 -2.36 -2.15; H -2.82 -4.09 -3.32; H -2.16 -1.80 -3.58"}], "lowest_complexes_found": [{"what": "the reactants' complex", "enthalpy_over_the_free_reactants_at_298_K_kJ_mol": {"ωB97M-V": -29.8, "PW6B95-D3(BJ)": -34.1, "PBE0-D3(BJ)": -27.8, "r²SCAN-D4": -22.9, "range": "11.2 kJ/mol, 39% of their mean size", "signs": "agree"}, "entropy_at_298_K_J_mol_K": -177.7, "parting": ["Hf–C 2.48 Å, order 0.40; summed over that group's 5 donor atoms, 1.86", "H–Si 1.47 Å, order 0.95"], "forming": ["Hf–Si 4.68 Å, order 0.00", "H–C 3.06 Å, order 0.00"], "charge_on_the_first_reactants_atoms_e": 0.12}]}], "rates": {"°C": [100, 200, 300, 400], "log10_rate_constant_cm3_per_molecule_and_s": {"ωB97M-V": [-50.7, -43.5, -38.7, -35.4], "PW6B95-D3(BJ)": [-47.9, -41.3, -36.9, -33.8], "PBE0-D3(BJ)": [-47.6, -41.0, -36.7, -33.6], "r²SCAN-D4": [-48.7, -41.9, -37.5, -34.3], "range": [3.1, 2.5, 2.0, 1.8]}, "ωB97M-V_log10_chance_per_collision": [-41.0, -33.8, -29.1, -25.8], "ωB97M-V_limited_at_300_°C_by": "a saddle", "ωB97M-V_tunnelling_factor_at_the_highest_saddle": [1.0, 1.0, 1.0, 1.0]}, "run_times": ["search over shapes, conformers and spins, with the learned potential OrbMol-v2, 3 runs (11 to 23 atoms): 20 to 182 s each on 4 vCPUs (AMD EPYC).", "ωB97X-D3(BJ) relaxations and vibrations, and single points in four functionals, in PySCF (23 atoms): 2,091 s on 16 vCPUs (AMD EPYC).", "ωB97X-D3(BJ) relaxations and vibrations, and single points in four functionals, in PySCF (17 atoms): 1,118 s on 8 vCPUs (AMD EPYC).", "search over shapes, conformers and spins, with the learned potential OrbMol-v2 (29 atoms): 170 s on 16 vCPUs (AMD EPYC).", "ωB97X-D3(BJ) relaxations and vibrations, and single points in four functionals, in PySCF, 2 runs (29 atoms): 4,938 to 5,609 s each on 32 vCPUs (AMD EPYC).", "ωB97X-D3(BJ) relaxations and vibrations, and single points in four functionals, in PySCF (11 atoms): 154 s on 4 vCPUs (AMD EPYC).", "search for a reaction's path, with the learned potential OrbMol-v2, 2 runs (40 atoms): 2,594 to 3,086 s each on 16 vCPUs (AMD EPYC).", "ωB97X-D3(BJ) saddle search and vibrations, and single points in four functionals, in PySCF (40 atoms): 14,746 s on 32 vCPUs (AMD EPYC).", "ωB97X-D3(BJ) relaxation of a complex, its vibrations, and single points in four functionals, in PySCF (40 atoms): 12,464 s on 32 vCPUs (AMD EPYC)."]}